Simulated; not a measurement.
{"formula": "K6AlP3", "space_group": "P2_1/m", "property": "Bader charges", "method": {"name": "r²SCAN+rVV10, with Bader's analysis of the density", "program": "our DFT code", "known_error": "In our tests on over 100 crystals, our DFT code's and VASP's mean charges of an element differed by 0.01 e in the median, and by about 0.3 e at most, in perchlorates, where our DFT code's match a calculation with all the electrons."}, "notes": ["A Bader charge is not an oxidation state: in a salt it's usually smaller, and in an alloy it also counts how the atoms share the space.", "Our own script averages the atoms' charges, and gives any maximum of the density on a bond between two like atoms of a non-metal or metalloid to those atoms."], "caution": "The crystal's structure or ground state is in some doubt; see the notes after the results.", "structure": {"cell": {"a": 9.462, "b": 5.591, "c": 10.968, "beta": 100.67}, "sites": [["K", "2e", 0.0351, 0.25, 0.0716], ["K", "2e", 0.0555, 0.25, 0.4621], ["K", "2e", 0.3655, 0.25, 0.9811], ["K", "2e", 0.3888, 0.25, 0.3293], ["K", "2e", 0.4059, 0.25, 0.6326], ["K", "2e", 0.7586, 0.25, 0.221], ["Al", "2e", 0.8233, 0.25, 0.7209], ["P", "2e", 0.0707, 0.25, 0.7736], ["P", "2e", 0.6779, 0.25, 0.8744], ["P", "2e", 0.7126, 0.25, 0.5138]], "relaxed_in": "r²SCAN+rVV10", "starting_structure": "a guess, made by putting other elements into another crystal's structure, and relaxing or resizing it with learned potentials"}, "values": {"mean_charges_e": {"K": 0.73, "Al": 1.9, "P": -2.1}, "mean_basin_volumes_Å3": {"K": 22.4, "Al": 10.4, "P": 46.8}}, "ground_state": {"method": "r²SCAN+rVV10", "program": "our DFT code", "energy_above_hull_meV_per_atom": 0, "magnetic_order": "none"}, "notes_on_the_results": {"notes": ["The remaining notes are on the crystal's structure and ground state.", "At its size, the gap in r²SCAN+rVV10 is typically 20 to 40% too narrow, by our tests, and can be under half the real one."]}, "run_times": {"this_property": ["Our DFT code, r²SCAN+rVV10 single point with Bader charges (20 atoms, 72 k-points): 15 s on 16 vCPUs (AMD EPYC)."]}}